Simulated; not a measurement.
{"series": "Ordered monolayers: R = biphenyl-4-yl; bare Cu(100); 4.51 molecules per nm²", "what_changes": "the head", "about": "These values are gathered from the members' own records, and the series may have further members that aren't given here. A pair of members is compared in the methods that have both. The methods disagree on it if two put it in opposite orders, each by more than any stated margin, and it's otherwise too close to tell if one is within that margin. Signs are counted likewise. A percentage is null where the mean size is within the margin. Agreement between methods doesn't show that they're right.", "quantities": [{"quantity": "the energy of the equation, per molecule, in eV", "methods_and_checks": ["Plane-wave PAW DFT in VASP 6.6.1, at 0 K with no vibrations. rev-vdW-DF2 relaxed the structures, and r²SCAN+rVV10, optB88-vdW and BEEF-vdW are single points on those. These calculations missed our marks against measured monolayers, as their changes of work function are off by 69 to 87%, mostly too negative, and their energies are unchecked. A second, harder search of 55 random layers found a packing over 0.1 eV lower for 3 of them, by up to 0.3 eV (16%). It moved their changes of work function, which depend strongly on the packing, by about 0.14 eV (12%) on average, and by up to 1.6 eV."], "members": [{"member": "R–COOH → RCOO* + ½ H₂", "rev-vdW-DF2": -1.61, "r²SCAN+rVV10": -1.92, "optB88-vdW": -1.98, "BEEF-vdW": -1.23}, {"member": "R–PO(OH)₂ → RPO₃H* + ½ H₂", "rev-vdW-DF2": -2.31, "r²SCAN+rVV10": -2.69, "optB88-vdW": -2.71, "BEEF-vdW": -1.66}, {"member": "R–SH → RS* + ½ H₂", "rev-vdW-DF2": -2.13, "r²SCAN+rVV10": -2.48, "optB88-vdW": -2.35, "BEEF-vdW": -1.51}], "agreement": {"margin": 0.1, "all methods": {"on_each_member's_sign": {"agree": 3, "disagree": 0}, "on_each_pair's_order": {"agree": 3, "disagree": 0}}, "r²SCAN+rVV10 against rev-vdW-DF2": {"on_each_member's_sign": {"agree": 3, "disagree": 0}, "on_each_pair's_order": {"agree": 3, "disagree": 0}, "mean_difference": -0.347, "mean_absolute_difference_as_percent_of_the_mean_size": 17.2, "mean_absolute_difference_in_changes_between_members_as_percent_of_their_mean_size": 10.0}, "optB88-vdW against rev-vdW-DF2": {"on_each_member's_sign": {"agree": 3, "disagree": 0}, "on_each_pair's_order": {"agree": 3, "disagree": 0}, "mean_difference": -0.33, "mean_absolute_difference_as_percent_of_the_mean_size": 16.4, "mean_absolute_difference_in_changes_between_members_as_percent_of_their_mean_size": 25.7}, "BEEF-vdW against rev-vdW-DF2": {"on_each_member's_sign": {"agree": 3, "disagree": 0}, "on_each_pair's_order": {"agree": 3, "disagree": 0}, "mean_difference": 0.55, "mean_absolute_difference_as_percent_of_the_mean_size": 27.3, "mean_absolute_difference_in_changes_between_members_as_percent_of_their_mean_size": 38.6}}}, {"quantity": "the change of work function, in eV", "methods_and_checks": ["Plane-wave PAW DFT in VASP 6.6.1, at 0 K with no vibrations. rev-vdW-DF2 relaxed the structures, and r²SCAN+rVV10, optB88-vdW and BEEF-vdW are single points on those. These calculations missed our marks against measured monolayers, as their changes of work function are off by 69 to 87%, mostly too negative, and their energies are unchecked. A second, harder search of 55 random layers found a packing over 0.1 eV lower for 3 of them, by up to 0.3 eV (16%). It moved their changes of work function, which depend strongly on the packing, by about 0.14 eV (12%) on average, and by up to 1.6 eV."], "members": [{"member": "R–COOH → RCOO* + ½ H₂", "rev-vdW-DF2": -1.45, "r²SCAN+rVV10": -1.51, "optB88-vdW": -1.38, "BEEF-vdW": -1.29}, {"member": "R–PO(OH)₂ → RPO₃H* + ½ H₂", "rev-vdW-DF2": -1.77, "r²SCAN+rVV10": -1.82, "optB88-vdW": -1.68, "BEEF-vdW": -1.59}, {"member": "R–SH → RS* + ½ H₂", "rev-vdW-DF2": -1.34, "r²SCAN+rVV10": -1.37, "optB88-vdW": -1.28, "BEEF-vdW": -1.17}], "agreement": {"margin": 0.3, "all methods": {"on_each_member's_sign": {"agree": 3, "disagree": 0}, "on_each_pair's_order": {"agree": 1, "disagree": 0, "too_close_to_tell": 2}}, "r²SCAN+rVV10 against rev-vdW-DF2": {"on_each_member's_sign": {"agree": 3, "disagree": 0}, "on_each_pair's_order": {"agree": 2, "disagree": 0, "too_close_to_tell": 1}, "mean_difference": -0.0467, "mean_absolute_difference_as_percent_of_the_mean_size": 3.1, "mean_absolute_difference_in_changes_between_members_as_percent_of_their_mean_size": null}, "optB88-vdW against rev-vdW-DF2": {"on_each_member's_sign": {"agree": 3, "disagree": 0}, "on_each_pair's_order": {"agree": 1, "disagree": 0, "too_close_to_tell": 2}, "mean_difference": 0.0733, "mean_absolute_difference_as_percent_of_the_mean_size": 4.8, "mean_absolute_difference_in_changes_between_members_as_percent_of_their_mean_size": null}, "BEEF-vdW against rev-vdW-DF2": {"on_each_member's_sign": {"agree": 3, "disagree": 0}, "on_each_pair's_order": {"agree": 1, "disagree": 0, "too_close_to_tell": 2}, "mean_difference": 0.17, "mean_absolute_difference_as_percent_of_the_mean_size": 11.2, "mean_absolute_difference_in_changes_between_members_as_percent_of_their_mean_size": null}}}]}